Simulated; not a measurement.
{"formula": "VRuSi", "space_group": "Ima2", "property": "magnetic ground state among collinear orders", "method": {"name": "r²SCAN", "program": "dft", "known_error": "On metals of V to Ni other than oxides and halides in our tests, it told rightly whether a magnet has a net moment or is an antiferromagnet in 82 of 96, made strong magnets' net moments 14% too large on average, and gave moments to 13 of 22 that have no magnetic order. Its competing phases and elements may have used any of our builds. Put on one zero, their energies agreed within 0.13 meV per atom in nine of ten, but about one magnetic run in fifty ended in another state."}, "notes": ["The moments are spins alone, and a site's is that within a sphere whose radius is about 0.4 of its atom's shortest bond.", "A label such as V1 counts that element's sites, in the structure's order.", "Plain r²SCAN's moments in the antiferromagnetic metals that we tested were about right where the measured ones are large, but 1 to 2 μB too high where those are about 2 μB or less. Plain r²SCAN also gives moments, small or large, to many metals that have no magnetic order.", "r²SCAN's large moments on V made several metals' volumes over 5% too large in our tests."], "caution": "Some of these results are doubtful; see the notes after them.", "values": {"magnetic_order": "antiferromagnetic", "kind_of_order_is_decided_in_this_method": true, "net_moment_μB_per_formula_unit": 0.0, "site_moments_μB": {"V1": [1.11, -1.11], "V2": [1.59, -1.59], "V3": [0.49, -0.49], "Ru1": [0.44, -0.44]}, "list_of_orders": [{"order": "the ground state's order (spins opposed in all of the V1–V2 pairs at 3.15 Å, all of the V2–V2 pairs at 3.27 Å, none of the V1–V3 pairs at 3.29 Å and none of the V1–V1 pairs at 3.42 Å)", "energy_meV_per_magnetic_atom": -11.3}, {"order": "parallel spins (1.0 to 1.3 μB on only 2/3 of the V)", "energy_meV_per_magnetic_atom": 0}, {"order": "spins opposed in half of the V1–V2 pairs at 3.15 Å, none of the V2–V2 pairs at 3.27 Å, half of the V1–V3 pairs at 3.29 Å and all of the V1–V1 pairs at 3.42 Å", "energy_meV_per_magnetic_atom": 17.2}]}, "structure": {"cell": {"a": 6.824, "b": 11.066, "c": 6.405}, "sites": [["V", "4b", 0.25, 0.0066, 0], ["V", "4b", 0.25, 0.2167, 0.3749], ["V", "4b", 0.25, 0.6931, 0.8862], ["Ru", "4a", 0, 0, 0.3349], ["Ru", "8c", 0.0404, 0.6292, 0.2148], ["Si", "4b", 0.25, 0.0337, 0.6014], ["Si", "8c", 0.0084, 0.6665, 0.585]], "relaxed_in": "r²SCAN", "starting_structure": "a guess, made by putting other elements into another crystal's structure, and relaxing or resizing it with learned potentials"}, "ground_state": {"method": "r²SCAN", "program": "dft", "energy_above_hull_meV_per_atom": 52}, "notes_on_the_results": {"notes": ["By their coarse meshes of k-points, the list's energies can be several meV off.", "Spins are opposed in all of the V1–V2 pairs at 3.17 Å and in all of the V2–V2 pairs at 3.29 Å.", "This is the lowest state found from 16 collinear starts. The list's distances and energies, per magnetic atom, are from rougher runs with fewer k-points, on the structure relaxed from parallel spins. With the two compared states relaxed and with the full k-points, this state lies 14.5 meV per magnetic atom below parallel spins. The list leaves out further states, from +25 up. The atoms that count as magnetic here are 2/3 of the V."]}}